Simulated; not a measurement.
{"formula": "Fr2NbOF5", "space_group": "I4mm", "property": "Bader charges", "method": {"name": "r²SCAN, with Bader's analysis of the density", "program": "our DFT code", "known_error": "In our tests on over 100 crystals, our DFT code's and VASP's mean charges of an element differed by 0.01 e in the median, and by about 0.3 e at most, in perchlorates, where our DFT code's match a calculation with all the electrons."}, "notes": ["Sites are numbered by element in the order of the structure's list, and are given only where an element's atoms differ by 0.05 e or more.", "A Bader charge is not an oxidation state: in a salt it's usually smaller, and in an alloy it also counts how the atoms share the space.", "Our own script averages the atoms' charges, and gives any maximum of the density on a bond between two like atoms of a non-metal or metalloid to those atoms.", "The values leave out spin–orbit coupling.", "The remaining notes are on the crystal's structure and ground state.", "Nearly all the compounds of Fr from which the hull is built are copies of like elements' compounds, so a missing competing phase is likelier than usual.", "In a wide-gap oxide of Ti, V, Nb, Ta, Mo or W, the gap in r²SCAN is typically 0 to 15% below the measured edge of absorption, by our tests."], "values": {"mean_charges_e": {"Fr": 0.95, "Nb": 2.97, "O": -1.08, "F": -0.76}, "charges_of_unlike_sites_e": {"F1": -0.81, "F2": -0.75}, "mean_basin_volumes_Å3": {"Fr": 40.8, "Nb": 8.8, "O": 18.4, "F": 17.0}}, "structure": {"cell": {"a": 6.46, "c": 9.905}, "sites": [["Fr", "4b", 0, 0.5, 0], ["Nb", "2a", 0, 0, 0.2428], ["O", "2a", 0, 0, 0.0654], ["F", "2a", 0, 0, 0.4536], ["F", "8c", 0.2129, 0.2129, 0.2635]], "relaxed_in": "r²SCAN", "starting_structure": "a guess, made by putting other elements into another crystal's structure, with its cell estimated from like compounds, by learned potentials and a fit to DFT's volumes"}, "ground_state": {"method": "r²SCAN", "program": "our DFT code", "energy_above_hull_meV_per_atom": 0, "magnetic_order": "none"}, "notes_on_the_results": {"notes": ["The basins leave out 6% of the cell, where the density is under 0.001 electrons per bohr³."]}, "run_times": {"this_property": ["Our DFT code, r²SCAN single point with Bader charges (9 atoms, 200 k-points): 34 s on 4 vCPUs (Intel Xeon)."]}}